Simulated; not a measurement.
{"material": "P-3m1 SiTe₂(0001) on F-43m AlAs(110)", "family": "metals on semiconductors and insulators", "design": {"substrate": "AlAs", "film": "SiTe2", "fit": 1}, "method": "One abrupt interface between two stoichiometric slabs in vacuum, at 0 K, with the film strained to the substrate. Indices are on the axes of each space group's standard setting. Each crystal was relaxed beforehand in r²SCAN+rVV10 in VASP. The learned potential PET-MAD ranked its faces and endings, and with D3 chose the arrangement, and but for magnetic metals and some other magnets set the film's thinning and inner displacements and each slab's far face, which DFT holds as they are. r²SCAN+rVV10 in our DFT code (PAW, 480 eV, dipole correction) relaxed up to 6 Å on each side of the interface, and the same atoms of each slab alone, for up to three pairs of endings. The values are those of the pair with the highest work of separation less the cost of its two cuts, which is the potential's less what the bare slabs gain in DFT. Band edges are those of the unstrained bulk crystals in HSE06, plus any spin–orbit shift from r²SCAN in VASP, lined up by the atoms' potentials in each slab's middle, and followed to the interface along any field there.", "check_against_measurements": {"summary": "The barriers were compared with published measurements on 249 pairs, whatever face was measured and with a pair's two barriers related by its measured gap, and were 0.45 eV off for electrons and 0.53 for holes (root mean square), with the largest misses on wide gaps. Their differences between two substrates under one metal beat predicting none, though for electrons only narrowly without the gaps of over 5 eV, but those between two metals on one substrate didn't: they were 0.44 eV off against 0.38, though 70% of those measured at 0.2 eV or more had the right sign. The works were compared with those of 62 pairs, mostly from liquid drops on ceramics or glass and then raised by 28% (the median by which the solid metals' calculated surface energies exceed their liquids' measured surface tensions), and were 0.76 J/m² too high on average, most of all on nitrides, SiC and diamond, and their differences were worse than predicting none (1.04 against 0.54 J/m²). The dipole is unchecked. Where two metals' barriers were calculated to differ by 0.65 eV or more, the measured difference was typically a third of that, so a ranking of metals is the calculation's, and may not hold in real contacts. The 25 electron barriers that were calculated at 0.6 eV or less, with 1.5 eV or more for holes, were 0.5 eV too low on average. About a fifth of the library was added after this comparison: most of its magnets, ordered alloys and semimetals, every crystal of over 24 atoms, and those with Pr, Nd or a noble gas. Eleven electron barriers with those metals, seven of them Cr's, were then 0.77 eV off, or 0.43 without Cr on BN, which was 2.2 eV too low. Three more were stopped unfinished.", "properties": {"electron barrier": {"bar": "missed, with an error in a change of substrate of 0.63 eV, against a bar of 0.40 and 1.31 for predicting no change", "least_change_taken_as_resolved": "0.65 eV"}, "hole barrier": {"bar": "missed, with an error in a change of substrate of 0.80 eV, against a bar of 0.40 and 1.71 for predicting no change", "least_change_taken_as_resolved": "0.8 eV"}}, "failed": {"a barrier's change between two metals on one substrate": "an error of 0.44 eV, against a bar of 0.40 and 0.38 for predicting no change", "work of separation": "an error in a change of 1.04 J/m², against a bar of 0.45 and 0.54 for predicting no change"}}, "known_limit": "Against measurements of liquid metals on crystals with a gap, this method's works of separation did worse than predicting no change. They are those of ideal, clean faces, and can be many times the measured ones, above all on diamond, SiC and nitrides. Our DFT code often warns that a k-mesh, which is shifted off Γ, lacks the crystal's symmetry. For 107 bulk crystals with that warning, the HSE06 gaps were within 0.1 eV of VASP's. Its effect on the slabs is untested.", "warnings": ["Nothing tests how far the two crystals would react in time, or whether this interface could be grown. Other faces, endings or oxygen contents can give very different values."], "caution": "Some of these results are doubtful; see the notes after them.", "substrate": {"formula": "AlAs", "space_group": "F-43m", "lattice_lengths_A": [5.667, 5.667, 5.667], "face": "(110)", "cells_in_the_ending": 1, "outer_planes_before_relaxing": "AlAs, AlAs at 2.0 Å", "on_the_relaxed_bare_face": "each element's outermost atom lies at a depth of 0.0 Å for As and 0.7 Å for Al", "hse06_gap_eV": 1.98, "r2scan_rvv10_gap_without_spin_orbit_coupling_eV": 1.76, "spin_orbit_coupling_included": true, "bare_ionisation_energy_eV": 5.74, "bare_electron_affinity_eV": 3.76}, "film": {"formula": "SiTe2", "space_group": "P-3m1", "lattice_lengths_A": [3.786, 3.786, 6.783], "face": "(0001)", "cells_in_the_ending": 1, "outer_planes_before_relaxing": "Te, Si at 1.6 Å", "on_the_relaxed_bare_face": "each element's outermost atom lies at a depth of 0.0 Å for Te and 1.6 Å for Si", "note": "The lattice lengths are the unstrained crystal's, and the bare levels the strained film's.", "bare_work_function_eV": 4.98}, "fit": "13 cells of SiTe₂(0001) on 7 of AlAs(110), with [5-4-10] along [1-11], in 159.0 Å² and 204 atoms; the film is strained by +0.7% and −2.2% in the plane and +1.1% along its normal", "values": {"electron_barrier_eV": 1.03, "hole_barrier_eV": 0.95, "work_of_separation_J_per_m2": 0.33, "shortest_distance_across_A": 2.61, "interface_dipole_eV": 0.19}, "standard_errors": {}, "definitions": {"electron_barrier_eV": "The substrate's conduction edge less the Fermi level.", "hole_barrier_eV": "The Fermi level less the substrate's valence edge.", "work_of_separation_J_per_m2": "The energy to part the interface into two relaxed slabs, with the film still strained.", "shortest_distance_across_A": "The shortest distance between an atom of the substrate and one of the film.", "interface_dipole_eV": "How far joining raises the film's levels against the substrate's, from where a common vacuum level puts them."}, "search": ["the learned potential PET-MAD, with D3's dispersion, relaxed 32 placings, and has a work of separation of 0.27 J/m² for this one", "AlAs ends, before relaxing and in one cell of its face, in AlAs, AlAs at 2.0 Å", "SiTe₂ ends, before relaxing and in one cell of its face, in Te, Si at 1.6 Å"], "other_endings": [], "bonding": "shortest distance across 2.61 Å (Te–As, the film's atom first); contacts within 1.17 times their covalent radii and 0.7 Å of both atoms' shortest: Te–As 1.9 per nm² at 2.61–2.70 Å, Te–Al 3.8 per nm² at 2.61–2.93 Å", "structure": {"cell_A": [[-8.015, 5.667, 0.0], [-12.022, -11.334, 0.0], [0.0, 0.0, 43.2]], "symbols": "Al As Al As Al As Al As Al As Al As Al As Al As Al As Al As Al As Al As Al As Al As Al As Al As Al As Al As Al As Al As Al As Al As Al As Al As Al As Al As Al As Al As Al As Al As Al As Al As Al As Al As Al As Al As Al As Al As Al As Al As Al As Al As Al As Al As Al As Al As Al As Al As Al As Al As Al As Al As Al As Al As Al As Al As Al As Al As Al As Al As Al As Al As Al As Te Si Te Te Si Te Te Si Te Te Si Te Te Si Te Te Si Te Te Si Te Te Si Te Te Si Te Te Si Te Te Si Te Te Si Te Te Si Te Te Si Te Te Si Te Te Si Te Te Si Te Te Si Te Te Si Te Te Si Te Te Si Te Te Si Te Te Si Te Te Si Te Te Si Te Te Si Te", "substrate_atoms": 126, "positions_from_the_learned_potential_A": [[-16.03, -6.1, 7.88], [-14.03, -1.59, 7.2], [-14.02, -2.82, 9.32], [-16.03, -4.24, 9.43], [-16.03, -5.68, 11.44], [-14.02, -1.44, 11.4], [-14.03, -2.83, 13.42], [-16.03, -4.25, 13.42], [-16.03, -5.67, 15.42], [-14.03, -1.42, 15.42], [-14.03, -2.83, 17.43], [-16.03, -4.25, 17.43], [-16.0, -5.68, 19.42], [-14.05, -1.42, 19.47], [-14.04, -2.88, 21.45], [-16.0, -4.33, 21.5], [-16.17, -5.98, 23.32], [-13.96, -1.3, 23.35], [-12.03, -6.1, 7.88], [-10.02, -1.59, 7.2], [-10.02, -2.82, 9.32], [-12.02, -4.24, 9.43], [-12.02, -5.68, 11.44], [-10.02, -1.44, 11.4], [-10.02, -2.83, 13.42], [-12.02, -4.25, 13.42], [-12.02, -5.67, 15.42], [-10.02, -1.42, 15.42], [-10.02, -2.83, 17.43], [-12.02, -4.25, 17.43], [-11.99, -5.66, 19.42], [-10.06, -1.4, 19.46], [-10.04, -2.78, 21.5], [-12.01, -4.23, 21.46], [-11.95, -5.84, 23.27], [-10.02, -1.11, 23.4], [-12.03, -0.43, 7.88], [-2.01, -1.59, 7.2], [-10.02, 2.85, 9.32], [-12.02, 1.43, 9.43], [-12.02, -0.01, 11.44], [-2.0, -1.44, 11.4], [-10.02, 2.83, 13.42], [-12.02, 1.42, 13.42], [-12.02, 0.0, 15.42], [-2.0, -1.42, 15.42], [-10.02, 2.83, 17.43], [-12.02, 1.42, 17.43], [-12.06, 0.03, 19.44], [-2.0, -1.4, 19.38], [-10.03, 2.87, 21.37], [-12.11, 1.54, 21.39], [-12.05, 0.25, 23.44], [-2.02, -1.64, 23.47], [-8.02, -6.1, 7.88], [-6.01, -1.59, 7.2], [-6.01, -2.82, 9.32], [-8.02, -4.24, 9.43], [-8.01, -5.68, 11.44], [-6.01, -1.44, 11.4], [-6.01, -2.83, 13.42], [-8.01, -4.25, 13.42], [-8.01, -5.67, 15.42], [-6.01, -1.42, 15.42], [-6.01, -2.83, 17.43], [-8.01, -4.25, 17.43], [-8.02, -5.63, 19.46], [-6.04, -1.4, 19.4], [-6.07, -2.65, 21.49], [-8.03, -4.16, 21.48], [-8.04, -5.68, 23.39], [-6.03, -1.36, 23.55], [-8.02, -0.43, 7.88], [-6.01, 4.08, 7.2], [-6.01, 2.85, 9.32], [-8.02, 1.43, 9.43], [-8.01, -0.01, 11.44], [-6.01, 4.22, 11.4], [-6.01, 2.83, 13.42], [-8.01, 1.42, 13.42], [-8.01, 0.0, 15.42], [-18.03, -7.08, 15.42], [-6.01, 2.83, 17.43], [-8.01, 1.42, 17.43], [-8.04, -0.0, 19.41], [-18.01, -7.07, 19.39], [-6.03, 2.81, 21.34], [-8.05, 1.44, 21.39], [-7.92, 0.21, 23.51], [-6.04, 3.91, 23.45], [-4.01, -0.43, 7.88], [-14.03, -7.25, 7.2], [-14.02, -8.49, 9.32], [-4.01, 1.43, 9.43], [-4.01, -0.01, 11.44], [-14.02, -7.11, 11.4], [-14.03, -8.5, 13.42], [-4.01, 1.42, 13.42], [-4.01, 0.0, 15.42], [-14.03, -7.08, 15.42], [-14.03, -8.5, 17.43], [-4.01, 1.42, 17.43], [-4.01, -0.03, 19.37], [-13.99, -7.08, 19.43], [-13.97, -8.64, 21.32], [-4.0, 1.42, 21.33], [-3.96, -0.34, 22.96], [-14.0, -7.17, 23.27], [-8.02, 5.24, 7.88], [-10.02, -7.25, 7.2], [-10.02, -8.49, 9.32], [-12.02, -9.91, 9.43], [-8.01, 5.65, 11.44], [-10.02, -7.11, 11.4], [-10.02, -8.5, 13.42], [-12.02, -9.92, 13.42], [-12.02, -11.33, 15.42], [-10.02, -7.08, 15.42], [-10.02, -8.5, 17.43], [-12.02, -9.92, 17.43], [-8.0, 5.65, 19.4], [-10.0, -7.09, 19.45], [-9.99, -8.6, 21.39], [-11.98, -10.01, 21.48], [-8.0, 5.29, 23.28], [-9.94, -7.17, 23.35], [-13.91, -4.34, 36.0], [-12.18, -3.02, 34.38], [-14.14, -2.15, 32.74], [-13.98, -4.39, 29.0], [-12.32, -3.02, 27.43], [-14.38, -2.29, 25.78], [-17.61, -4.77, 36.0], [-15.88, -3.46, 34.38], [-9.83, -8.25, 32.74], [-17.67, -4.87, 29.4], [-16.17, -3.55, 27.72], [-10.18, -8.46, 25.88], [-11.75, -7.39, 36.0], [-10.02, -6.07, 34.38], [-11.98, -5.2, 32.74], [-11.86, -7.27, 29.04], [-10.04, -6.15, 27.34], [-12.05, -5.17, 25.81], [-7.13, 3.07, 36.0], [-17.42, -6.94, 34.38], [-19.38, -6.07, 32.74], [-7.25, 3.1, 29.33], [-17.57, -7.06, 27.65], [-7.64, 5.35, 26.17], [-1.27, 0.46, 36.0], [-11.56, -9.56, 34.38], [-13.52, -8.69, 32.74], [-1.39, 0.51, 29.51], [-11.6, -9.66, 27.99], [-13.79, -8.7, 25.37], [-15.45, -7.82, 36.0], [-13.72, -6.51, 34.38], [-15.68, -5.64, 32.74], [-15.47, -7.76, 29.16], [-13.82, -6.59, 27.32], [-15.94, -5.62, 25.98], [-10.83, 2.64, 36.0], [-9.1, 3.96, 34.38], [-3.04, -0.84, 32.74], [-10.86, 2.52, 29.24], [-9.25, 4.09, 27.9], [-3.31, -0.77, 26.39], [-4.97, 0.02, 36.0], [-3.24, 1.34, 34.38], [-5.2, 2.21, 32.74], [-5.17, 0.06, 29.76], [-3.59, 1.2, 28.1], [-5.26, 1.99, 26.2], [-12.37, -0.85, 36.0], [-10.64, 0.47, 34.38], [-12.6, 1.34, 32.74], [-12.42, -0.86, 28.96], [-10.71, 0.44, 27.34], [-4.53, -4.22, 25.73], [-6.51, -3.46, 36.0], [-4.78, -2.15, 34.38], [-6.74, -1.28, 32.74], [-6.42, -3.75, 29.57], [-4.91, -1.98, 28.22], [-7.0, -1.6, 26.62], [-8.67, -0.41, 36.0], [-6.94, 0.9, 34.38], [-8.9, 1.77, 32.74], [-8.92, -0.21, 29.56], [-7.09, 0.89, 27.83], [-8.72, 1.68, 25.85], [-8.06, -6.95, 36.0], [-6.32, -5.64, 34.38], [-8.28, -4.77, 32.74], [-8.12, -6.91, 29.03], [-6.36, -5.72, 27.35], [-8.3, -4.69, 25.79], [-10.21, -3.9, 36.0], [-8.48, -2.58, 34.38], [-10.44, -1.71, 32.74], [-10.3, -3.96, 29.03], [-8.31, -2.44, 28.64], [-10.36, -1.85, 25.92]], "relaxed_positions_A": [[-16.03, -6.1, 7.88], [-14.03, -1.59, 7.2], [-14.02, -2.82, 9.32], [-16.03, -4.24, 9.43], [-16.03, -5.68, 11.44], [-14.02, -1.44, 11.4], [-14.03, -2.83, 13.42], [-16.03, -4.25, 13.42], [-16.03, -5.67, 15.42], [-14.03, -1.42, 15.42], [-14.03, -2.83, 17.43], [-16.03, -4.25, 17.43], [-16.01, -5.69, 19.45], [-14.05, -1.42, 19.41], [-14.06, -2.93, 21.35], [-16.03, -4.36, 21.53], [-16.14, -5.98, 23.43], [-14.07, -1.18, 23.04], [-12.03, -6.1, 7.88], [-10.02, -1.59, 7.2], [-10.02, -2.82, 9.32], [-12.02, -4.24, 9.43], [-12.02, -5.68, 11.44], [-10.02, -1.44, 11.4], [-10.02, -2.83, 13.42], [-12.02, -4.25, 13.42], [-12.02, -5.67, 15.42], [-10.02, -1.42, 15.42], [-10.02, -2.83, 17.43], [-12.02, -4.25, 17.43], [-12.0, -5.68, 19.46], [-10.05, -1.41, 19.46], [-10.04, -2.85, 21.46], [-12.02, -4.27, 21.52], [-11.91, -5.9, 23.38], [-10.01, -1.19, 23.34], [-12.03, -0.43, 7.88], [-2.01, -1.59, 7.2], [-10.02, 2.85, 9.32], [-12.02, 1.43, 9.43], [-12.02, -0.01, 11.44], [-2.0, -1.44, 11.4], [-10.02, 2.83, 13.42], [-12.02, 1.42, 13.42], [-12.02, 0.0, 15.42], [-2.0, -1.42, 15.42], [-10.02, 2.83, 17.43], [-12.02, 1.42, 17.43], [-12.06, 0.01, 19.41], [-1.99, -1.38, 19.37], [-9.99, 2.91, 21.37], [-12.06, 1.59, 21.27], [-12.03, 0.15, 23.18], [-2.03, -1.62, 23.5], [-8.02, -6.1, 7.88], [-6.01, -1.59, 7.2], [-6.01, -2.82, 9.32], [-8.02, -4.24, 9.43], [-8.01, -5.68, 11.44], [-6.01, -1.44, 11.4], [-6.01, -2.83, 13.42], [-8.01, -4.25, 13.42], [-8.01, -5.67, 15.42], [-6.01, -1.42, 15.42], [-6.01, -2.83, 17.43], [-8.01, -4.25, 17.43], [-8.04, -5.64, 19.46], [-6.03, -1.4, 19.41], [-6.08, -2.68, 21.5], [-8.03, -4.2, 21.49], [-8.22, -5.75, 23.4], [-6.08, -1.44, 23.61], [-8.02, -0.43, 7.88], [-6.01, 4.08, 7.2], [-6.01, 2.85, 9.32], [-8.02, 1.43, 9.43], [-8.01, -0.01, 11.44], [-6.01, 4.22, 11.4], [-6.01, 2.83, 13.42], [-8.01, 1.42, 13.42], [-8.01, 0.0, 15.42], [-18.03, -7.08, 15.42], [-6.01, 2.83, 17.43], [-8.01, 1.42, 17.43], [-8.03, -0.0, 19.42], [-18.02, -7.08, 19.4], [-6.01, 2.81, 21.38], [-8.03, 1.44, 21.39], [-7.92, 0.14, 23.47], [-6.04, 3.93, 23.5], [-4.01, -0.43, 7.88], [-14.03, -7.25, 7.2], [-14.02, -8.49, 9.32], [-4.01, 1.43, 9.43], [-4.01, -0.01, 11.44], [-14.02, -7.11, 11.4], [-14.03, -8.5, 13.42], [-4.01, 1.42, 13.42], [-4.01, 0.0, 15.42], [-14.03, -7.08, 15.42], [-14.03, -8.5, 17.43], [-4.01, 1.42, 17.43], [-4.01, -0.01, 19.41], [-14.0, -7.11, 19.47], [-13.97, -8.61, 21.44], [-4.0, 1.4, 21.42], [-4.01, -0.33, 23.12], [-13.99, -7.17, 23.44], [-8.02, 5.24, 7.88], [-10.02, -7.25, 7.2], [-10.02, -8.49, 9.32], [-12.02, -9.91, 9.43], [-8.01, 5.65, 11.44], [-10.02, -7.11, 11.4], [-10.02, -8.5, 13.42], [-12.02, -9.92, 13.42], [-12.02, -11.33, 15.42], [-10.02, -7.08, 15.42], [-10.02, -8.5, 17.43], [-12.02, -9.92, 17.43], [-8.0, 5.66, 19.43], [-10.0, -7.11, 19.43], [-9.99, -8.54, 21.43], [-11.97, -9.99, 21.49], [-8.01, 5.3, 23.27], [-10.01, -7.33, 23.48], [-14.1, -4.17, 36.51], [-12.36, -2.85, 34.89], [-14.33, -1.98, 33.26], [-13.96, -4.3, 29.14], [-12.17, -3.01, 27.41], [-13.83, -2.53, 25.26], [-17.8, -4.61, 36.51], [-16.06, -3.29, 34.89], [-10.01, -8.09, 33.26], [-17.94, -4.9, 29.58], [-16.21, -3.21, 28.76], [-9.4, -8.32, 26.58], [-11.94, -7.22, 36.51], [-10.21, -5.9, 34.89], [-12.17, -5.04, 33.26], [-12.0, -7.19, 29.34], [-9.97, -6.18, 28.05], [-11.78, -5.32, 26.03], [-7.32, 3.24, 36.51], [-17.61, -6.78, 34.89], [-19.57, -5.91, 33.26], [-7.36, 3.21, 29.25], [-17.6, -6.91, 27.61], [-7.62, 5.45, 26.18], [-1.46, 0.63, 36.51], [-11.75, -9.39, 34.89], [-13.71, -8.52, 33.26], [-1.49, 0.68, 29.6], [-11.61, -9.42, 27.87], [-13.49, -8.64, 25.65], [-15.64, -7.66, 36.51], [-13.91, -6.34, 34.89], [-15.87, -5.47, 33.26], [-15.6, -7.59, 29.23], [-13.8, -6.53, 27.41], [-15.89, -5.44, 26.06], [-11.02, 2.8, 36.51], [-9.28, 4.12, 34.89], [-3.23, -0.68, 33.26], [-10.95, 2.64, 29.31], [-9.39, 4.33, 28.03], [-3.35, -0.61, 26.43], [-5.16, 0.19, 36.51], [-3.43, 1.51, 34.89], [-5.39, 2.38, 33.26], [-5.27, 0.41, 30.01], [-3.63, 1.31, 28.23], [-5.18, 2.12, 26.24], [-12.56, -0.68, 36.51], [-10.82, 0.63, 34.89], [-12.79, 1.5, 33.26], [-12.73, -0.55, 28.6], [-10.55, 0.34, 27.12], [-4.24, -4.14, 25.39], [-6.7, -3.3, 36.51], [-4.97, -1.98, 34.89], [-6.93, -1.11, 33.26], [-6.68, -3.47, 30.43], [-5.17, -1.96, 29.1], [-6.51, -1.8, 26.96], [-8.86, -0.25, 36.51], [-7.12, 1.07, 34.89], [-9.09, 1.94, 33.26], [-9.03, -0.16, 29.47], [-7.05, 0.92, 27.82], [-8.57, 1.64, 25.75], [-8.24, -6.79, 36.51], [-6.51, -5.47, 34.89], [-8.47, -4.6, 33.26], [-8.24, -6.72, 29.97], [-5.83, -5.88, 26.36], [-8.07, -4.84, 25.96], [-10.4, -3.73, 36.51], [-8.67, -2.42, 34.89], [-10.63, -1.55, 33.26], [-10.39, -3.81, 29.27], [-8.26, -2.44, 28.79], [-10.05, -1.96, 25.86]], "largest_force_eV_per_A": 0.044}, "notes_on_the_results": {"warnings": ["The joined cell has rearranged, moving an atom of Si in SiTe₂ by 2.1 Å, and another search could end elsewhere.", "In the joined cell, through much of the slab of SiTe₂, some distances between neighbours have changed by about 0.4 Å beyond any strain, so it may no longer have the structure that is named."]}, "run_times": ["structure search with the learned potential PET-MAD and D3 (204 atoms): 428 s on 16 vCPUs (Intel Xeon).", "r²SCAN+rVV10 potentials and edges of a bulk crystal in our DFT code (2 atoms): 4 s on 16 vCPUs (AMD EPYC).", "HSE06 band edges of a bulk crystal in our DFT code (2 atoms): 6 s on 16 vCPUs (AMD EPYC).", "r²SCAN+rVV10 relaxation of a slab in our DFT code, 3 runs (78 to 204 atoms): 84 to 1,779 s each on 16 vCPUs (AMD EPYC, Intel Xeon).", "r²SCAN+rVV10 single point of a slab in our DFT code, 3 runs (78 to 204 atoms): 105 to 631 s each on 16 vCPUs (Intel Xeon)."]}